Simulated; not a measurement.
{"formula": "MnPd7", "space_group": "Cmmm", "property": "magnetocrystalline anisotropy and orbital moments", "method": {"name": "r²SCAN with spin–orbit coupling, in the projected form, by second variation, summed by tetrahedra", "program": "dft", "known_error": "On 20 ferromagnetic metals in our tests, given their measured structures and orders, it had the measured easy direction for 16 and the anisotropy constant within a factor of two for 10, but another order can reverse its sign. r²SCAN has no unique form for spins that can tilt. On 60 random magnets with small cells, in the DFT code but with smearing, older PAW data and coarser k-meshes, the spin–orbit part in its multicollinear form, which we trust less, differed from the projected form's by a median of 21%, and had the other sign for 6. In the projected form, second variation came within 10% of self-consistent runs for 56 of the 58 of those that had both."}, "notes": ["The anisotropy field is 2K/M, the magnetic hardness is √(K/μ₀M²), and the bound on the energy product is for a coercivity as large as that field.", "The anisotropy is for 0 K, and includes the dipolar energy. We haven't tested the orbital moments against measurements.", "An element's sites are numbered as they come in the structure.", "The remaining notes are on the crystal's structure and ground state.", "r²SCAN can give a metal moments that are too large, or that the real one lacks, and can choose the wrong order."], "structure": {"cell": {"a": 5.518, "b": 11.062, "c": 3.913}, "sites": [["Mn", "2a", 0, 0, 0], ["Pd", "2b", 0.5, 0, 0], ["Pd", "4i", 0, 0.2464, 0], ["Pd", "8q", 0.2491, 0.1241, 0.5]], "relaxed_in": "r²SCAN", "starting_structure": "a guess, made by putting other elements into another crystal's structure, and relaxing or resizing it with learned potentials"}, "values": {"anisotropy_constant_MJ_per_m3": 0.14, "anisotropy_energy_meV_per_magnetic_atom": 0.11, "easy_axis": "a", "hard_axis": "c", "direction_is_clear_of_the_k_point_error": true, "anisotropy_field_T": 0.55, "magnetic_hardness_parameter": 0.65, "bound_on_the_energy_product_kJ_per_m3": 83, "spin_magnetisation_T": 0.65, "orbital_moments_μB": {"spins along a": {"Mn": 0.015, "Pd1": 0.042, "Pd2": 0.04, "Pd3": 0.033}, "spins along b": {"Mn": 0.015, "Pd1": 0.034, "Pd2": 0.042, "Pd3": 0.035}}}, "ground_state": {"method": "r²SCAN", "program": "dft", "energy_above_hull_meV_per_atom": 3, "magnetic_order": "ferromagnetic"}, "notes_on_the_results": {"notes": ["Spin–orbit coupling is added to the collinear state by second variation. In r²SCAN the spin moments within atomic spheres are Mn 4.20, Pd1 0.38, Pd2 0.32, Pd3 0.36 μB. The magnetic atoms are taken to be those of Mn.", "The easiest direction is a. Spins along b cost 0.106 meV per magnetic atom more, and along c, the hardest, 0.463. The barrier between the first two is K = 0.142 MJ/m³, to within about 0.048 from the k-points and how they are summed.", "In meV per magnetic atom, the energy along b less that along a is made of +0.169 from spin–orbit coupling in second variation with smearing, −0.071 from removing the smearing and +0.008 from the dipolar fields between the atoms (without a sample's shape). Half the change in each element's spin–orbit energy is Mn +0.065, Pd +0.167. That splits what two elements cause together equally between them, and would add up to the first part if second order were exact. Here the shares add up to +0.232, which is far from it, so they are at best a rough guide to which element causes the anisotropy.", "Orbital moments are means over a site's atoms, projected on orthogonalised (Löwdin) atomic orbitals, in second variation, and positive where parallel to the atom's spin.", "The dipolar part is summed over the spin density of the run without spin–orbit coupling. It leaves out each atom's field on itself, taking an atom to be all the points that lie nearest to it.", "In its projected form, r²SCAN sees the spin density only along the direction that is being tested, so a tilt of the spins away from that direction has no exchange field.", "The finest k-mesh has 10,368 points. The directions' energies are summed on it by tetrahedra, which have no smearing but converge more slowly with the k-mesh. The density, the spin and orbital moments and the elements' shares have a Gaussian smearing of 0.1 eV. The PAW data and the cutoff, of 528 eV, are the defaults of the DFT code."]}, "run_times": {"this_property": ["r²SCAN single point (8 atoms, 384 k-points, spin-polarised): 31 s on 4 vCPUs (Intel Xeon).", "NumPy and SciPy, dipolar sum over the spin density: 4 s on 4 vCPUs (Intel Xeon).", "r²SCAN single point with force-theorem magnetic anisotropy, continued from the converged state, 2 runs (8 atoms, 384 k-points, spin-polarised): 5.0 min (3,072-point k-mesh for the non-self-consistent bands) and 11 min (10,368-point k-mesh for the non-self-consistent bands) on 4 vCPUs (Intel Xeon).", "Together these used 65 vCPU-minutes."]}}